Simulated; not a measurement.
{"material": "Pm-3m PrCd(100) on F-43m NbFeSb(100)", "family": "metals on semiconductors and insulators", "design": {"substrate": "NbFeSb", "film": "PrCd", "fit": 1}, "method": "One abrupt interface between two stoichiometric slabs in vacuum, at 0 K, with the film strained to the substrate. Indices are on the axes of each space group's standard setting. Each crystal was relaxed beforehand in r²SCAN+rVV10 in VASP. The learned potential PET-MAD ranked its faces and endings, and with D3 chose the arrangement, and but for magnetic metals and some other magnets set the film's thinning and inner displacements and each slab's far face, which DFT holds as they are. r²SCAN+rVV10 in our DFT code (PAW, 480 eV, dipole correction) relaxed up to 6 Å on each side of the interface, and the same atoms of each slab alone, for up to three pairs of endings. The values are those of the pair with the highest work of separation less the cost of its two cuts, which is the potential's less what the bare slabs gain in DFT. Band edges are those of the unstrained bulk crystals in HSE06, plus any spin–orbit shift from r²SCAN in VASP, lined up by the atoms' potentials in each slab's middle, and followed to the interface along any field there.", "check_against_measurements": {"summary": "The barriers were compared with published measurements on 249 pairs, whatever face was measured and with a pair's two barriers related by its measured gap, and were 0.45 eV off for electrons and 0.53 for holes (root mean square), with the largest misses on wide gaps. Their differences between two substrates under one metal beat predicting none, though for electrons only narrowly without the gaps of over 5 eV, but those between two metals on one substrate didn't: they were 0.44 eV off against 0.38, though 70% of those measured at 0.2 eV or more had the right sign. The works were compared with those of 62 pairs, mostly from liquid drops on ceramics or glass and then raised by 28% (the median by which the solid metals' calculated surface energies exceed their liquids' measured surface tensions), and were 0.76 J/m² too high on average, most of all on nitrides, SiC and diamond, and their differences were worse than predicting none (1.04 against 0.54 J/m²). The dipole is unchecked. Where two metals' barriers were calculated to differ by 0.65 eV or more, the measured difference was typically a third of that, so a ranking of metals is the calculation's, and may not hold in real contacts. The 25 electron barriers that were calculated at 0.6 eV or less, with 1.5 eV or more for holes, were 0.5 eV too low on average. About a fifth of the library was added after this comparison: most of its magnets, ordered alloys and semimetals, every crystal of over 24 atoms, and those with Pr, Nd or a noble gas. Eleven electron barriers with those metals, seven of them Cr's, were then 0.77 eV off, or 0.43 without Cr on BN, which was 2.2 eV too low. Three more were stopped unfinished.", "properties": {"electron barrier": {"bar": "missed, with an error in a change of substrate of 0.63 eV, against a bar of 0.40 and 1.31 for predicting no change", "least_change_taken_as_resolved": "0.65 eV"}, "hole barrier": {"bar": "missed, with an error in a change of substrate of 0.80 eV, against a bar of 0.40 and 1.71 for predicting no change", "least_change_taken_as_resolved": "0.8 eV"}}, "failed": {"a barrier's change between two metals on one substrate": "an error of 0.44 eV, against a bar of 0.40 and 0.38 for predicting no change", "work of separation": "an error in a change of 1.04 J/m², against a bar of 0.45 and 0.54 for predicting no change"}}, "known_limit": "Against measurements of liquid metals on crystals with a gap, this method's works of separation did worse than predicting no change. They are those of ideal, clean faces, and can be many times the measured ones, above all on diamond, SiC and nitrides. Our DFT code often warns that a k-mesh, which is shifted off Γ, lacks the crystal's symmetry. For 107 bulk crystals with that warning, the HSE06 gaps were within 0.1 eV of VASP's. Its effect on the slabs is untested.", "warnings": ["The 4f electrons of Pr are held in the core, as for a trivalent atom, by pslibrary's PAW files with an added f projector that was set by agreement with VASP.", "Nothing tests how far the two crystals would react in time, or whether this interface could be grown. Other faces, endings or oxygen contents can give very different values."], "caution": "Some of these results are doubtful; see the notes after them.", "substrate": {"formula": "NbFeSb", "space_group": "F-43m", "lattice_lengths_A": [5.91, 5.91, 5.91], "face": "(100)", "cells_in_the_ending": 2, "outer_planes_before_relaxing": "Fe, Nb₂Sb₂ at 1.5 Å, Fe₂ at 3.0 Å", "on_the_relaxed_bare_face": "each element's outermost atom lies at a depth of 0.0 Å for Fe, 1.0 Å for Sb and 1.2 Å for Nb", "hse06_gap_eV": 1.26, "r2scan_rvv10_gap_without_spin_orbit_coupling_eV": 0.75, "spin_orbit_coupling_included": true, "bare_ionisation_energy_eV": 4.52, "bare_electron_affinity_eV": 3.26}, "film": {"formula": "PrCd", "space_group": "Pm-3m", "lattice_lengths_A": [3.85, 3.85, 3.85], "face": "(100)", "cells_in_the_ending": 1, "outer_planes_before_relaxing": "Pr, Cd at 1.9 Å", "on_the_relaxed_bare_face": "each element's outermost atom lies at a depth of 0.0 Å for Pr and 1.8 Å for Cd", "note": "The lattice lengths are the unstrained crystal's, and the bare levels the strained film's.", "bare_work_function_eV": 3.05}, "fit": "5 cells of PrCd(100) on 4 of NbFeSb(100), with [02-1] along [01-1], in 69.9 Å² and 126 atoms; the film is strained by −2.9% and −2.9% in the plane and +5.6% along its normal", "values": {"electron_barrier_eV": 0.4, "hole_barrier_eV": 0.86, "work_of_separation_J_per_m2": 2.72, "shortest_distance_across_A": 2.43, "interface_dipole_eV": -0.61}, "standard_errors": {}, "definitions": {"electron_barrier_eV": "The substrate's conduction edge less the Fermi level.", "hole_barrier_eV": "The Fermi level less the substrate's valence edge.", "work_of_separation_J_per_m2": "The energy to part the interface into two relaxed slabs, with the film still strained.", "shortest_distance_across_A": "The shortest distance between an atom of the substrate and one of the film.", "interface_dipole_eV": "How far joining raises the film's levels against the substrate's, from where a common vacuum level puts them."}, "search": ["the learned potential PET-MAD, with D3's dispersion, relaxed 32 placings of 2 pairs of endings, and has a work of separation of 2.74 J/m² for this one", "NbFeSb(100) is made neutral by a partly filled outer plane, and ends, before relaxing and in 2 cells of its face, in Fe, Nb₂Sb₂ at 1.5 Å, Fe₂ at 3.0 Å", "PrCd ends, before relaxing and in one cell of its face, in Pr, Cd at 1.9 Å", "the potential has no spin, and was given La in place of Pr"], "other_endings": ["in the same DFT with PrCd ending in Cd, Pr at 1.9 Å, which ranks 0.63 J/m² behind: electron barrier 0.56 eV, hole barrier 0.70 eV, dipole +0.10 eV and work of separation 2.15 J/m², with a bare work function of 3.92 eV for PrCd and Cd–Fe nearest across (its joined cell's furthest atom, of Cd, moved 0.83 Å; less sure, for states deep in a bare slab's gap and a slab that may have changed form)"], "bonding": "shortest distance across 2.43 Å (Pr–Fe, the film's atom first); contacts within 1.17 times their covalent radii and 0.7 Å of both atoms' shortest: Pr–Fe 2.9 per nm² at 2.43–2.44 Å, Pr–Sb 5.7 per nm² at 2.98–3.27 Å, Pr–Nb 5.7 per nm² at 3.57–3.60 Å", "structure": {"cell_A": [[0.0, 8.358, 0.0], [-8.358, 0.0, 0.0], [0.0, 0.0, 50.4]], "symbols": "Fe Nb Sb Nb Sb Fe Fe Nb Sb Nb Sb Fe Fe Nb Sb Nb Sb Fe Fe Nb Sb Nb Sb Fe Fe Nb Sb Nb Sb Fe Fe Nb Sb Nb Sb Fe Fe Nb Sb Nb Sb Fe Fe Nb Sb Nb Sb Fe Fe Nb Sb Nb Sb Fe Fe Nb Sb Nb Sb Fe Fe Nb Sb Nb Sb Fe Fe Nb Sb Nb Sb Fe Fe Nb Sb Nb Sb Fe Fe Nb Sb Nb Sb Fe Fe Nb Sb Nb Sb Fe Fe Nb Sb Nb Sb Fe Cd Pr Cd Pr Cd Pr Cd Pr Cd Pr Cd Pr Cd Pr Cd Pr Cd Pr Cd Pr Cd Pr Cd Pr Cd Pr Cd Pr Cd Pr", "substrate_atoms": 96, "positions_from_the_learned_potential_A": [[-6.27, 4.18, 7.6], [-2.09, 6.47, 8.92], [-0.23, 4.18, 8.6], [-2.09, 1.89, 8.92], [-8.14, 0.0, 8.6], [-0.0, 2.09, 10.28], [-8.36, 6.27, 10.28], [-4.17, 4.18, 11.69], [-2.09, 2.09, 11.78], [-0.01, 4.18, 11.7], [-2.09, 6.27, 11.78], [-6.27, 4.18, 13.22], [-2.09, 4.18, 13.22], [-6.27, 2.09, 14.7], [-0.0, 4.18, 14.7], [-2.09, 2.09, 14.7], [-8.36, 0.0, 14.7], [0.0, 2.09, 16.17], [-0.0, 6.27, 16.17], [-0.0, 0.0, 17.65], [-2.09, 2.09, 17.65], [0.0, 4.18, 17.65], [-6.27, 2.09, 17.65], [-6.27, 4.18, 19.13], [-2.09, 4.18, 19.13], [-2.09, 6.27, 20.61], [-8.36, 4.18, 20.61], [-2.09, 2.09, 20.61], [-4.18, 4.18, 20.61], [-0.0, 2.09, 22.08], [-0.0, 6.27, 22.08], [-0.0, 0.0, 23.56], [-2.09, 2.09, 23.56], [0.0, 4.18, 23.56], [-6.27, 2.09, 23.56], [-6.27, 4.18, 25.04], [-2.09, 4.18, 25.04], [-6.27, 2.09, 26.59], [-8.36, 4.17, 26.49], [-6.26, 6.27, 26.5], [-0.0, 0.01, 26.49], [-0.0, 2.09, 28.06], [-0.0, 6.27, 27.96], [-8.23, 8.34, 29.39], [-2.07, 1.92, 29.73], [-0.13, 4.22, 29.39], [-2.09, 6.39, 29.45], [-2.25, 4.23, 30.87], [-2.09, 8.36, 7.6], [-6.27, 2.29, 8.92], [-4.41, 0.0, 8.6], [-6.27, 6.07, 8.92], [-3.96, 4.18, 8.6], [-4.18, 6.27, 10.28], [-4.18, 2.09, 10.28], [-8.35, 8.36, 11.69], [-6.27, 6.27, 11.78], [-4.19, 0.0, 11.7], [-6.27, 2.09, 11.78], [-2.09, 0.0, 13.22], [-6.27, 0.0, 13.22], [-2.09, 6.27, 14.7], [-4.18, 0.0, 14.7], [-6.27, 6.27, 14.7], [-4.18, 4.18, 14.7], [-4.18, 6.27, 16.17], [-4.18, 2.09, 16.17], [-4.18, 4.18, 17.65], [-6.27, 6.27, 17.65], [-4.18, 0.0, 17.65], [-2.09, 6.27, 17.65], [-2.09, 0.0, 19.13], [-6.27, 0.0, 19.13], [-6.27, 2.09, 20.61], [-4.18, 0.0, 20.61], [-6.27, 6.27, 20.61], [-8.36, 0.0, 20.61], [-4.18, 6.27, 22.08], [-4.18, 2.09, 22.08], [-4.18, 4.18, 23.56], [-6.27, 6.27, 23.56], [-4.18, 0.0, 23.56], [-2.09, 6.27, 23.56], [-2.09, 0.0, 25.04], [-6.27, 0.0, 25.04], [-2.09, 6.27, 26.5], [-4.18, 0.02, 26.48], [-2.09, 2.09, 26.59], [-4.18, 4.17, 26.47], [-4.18, 6.27, 27.91], [-4.18, 2.09, 28.04], [-4.07, 4.19, 29.36], [-6.27, 6.16, 29.44], [-4.29, 0.0, 29.37], [-6.29, 2.28, 29.74], [-6.11, 8.31, 30.87], [-6.69, 2.92, 42.8], [-0.84, 3.76, 40.82], [-6.69, 2.93, 38.74], [-0.85, 3.74, 36.64], [-6.63, 3.04, 34.58], [-0.99, 3.74, 32.61], [-3.35, 4.59, 42.8], [-5.86, 5.43, 40.82], [-3.35, 4.6, 38.74], [-5.91, 5.48, 36.67], [-3.46, 4.71, 34.6], [-5.81, 5.27, 32.32], [-5.02, 7.94, 42.8], [-7.53, 0.41, 40.82], [-5.02, 7.95, 38.74], [-7.51, 0.44, 36.63], [-4.88, 7.83, 34.6], [-7.35, 0.43, 32.63], [-1.68, 1.25, 42.8], [-4.19, 2.09, 40.82], [-1.67, 1.26, 38.74], [-4.19, 2.09, 36.6], [-1.74, 1.16, 34.58], [-4.18, 2.1, 32.31], [-0.0, 6.27, 42.8], [-2.51, 7.1, 40.82], [-0.0, 6.27, 38.74], [-2.45, 7.07, 36.68], [-0.0, 6.27, 34.53], [-2.54, 7.27, 32.34]], "relaxed_positions_A": [[-6.27, 4.18, 7.6], [-2.09, 6.47, 8.92], [-0.23, 4.18, 8.6], [-2.09, 1.89, 8.92], [-8.14, 0.0, 8.6], [-0.0, 2.09, 10.28], [-8.36, 6.27, 10.28], [-4.17, 4.18, 11.69], [-2.09, 2.09, 11.78], [-0.01, 4.18, 11.7], [-2.09, 6.27, 11.78], [-6.27, 4.18, 13.22], [-2.09, 4.18, 13.22], [-6.27, 2.09, 14.7], [0.0, 4.18, 14.7], [-2.09, 2.09, 14.7], [-8.36, 0.0, 14.7], [0.0, 2.09, 16.17], [0.0, 6.27, 16.17], [0.0, 0.0, 17.65], [-2.09, 2.09, 17.65], [0.0, 4.18, 17.65], [-6.27, 2.09, 17.65], [-6.27, 4.18, 19.13], [-2.09, 4.18, 19.13], [-2.09, 6.27, 20.61], [-8.36, 4.18, 20.61], [-2.09, 2.09, 20.61], [-4.18, 4.18, 20.61], [0.0, 2.09, 22.08], [0.0, 6.27, 22.08], [0.0, 0.0, 23.56], [-2.09, 2.09, 23.56], [0.0, 4.18, 23.56], [-6.27, 2.09, 23.56], [-6.27, 4.18, 25.04], [-2.09, 4.18, 25.04], [-6.27, 2.09, 26.61], [-8.35, 4.17, 26.51], [-6.26, 6.27, 26.49], [-0.01, 0.01, 26.51], [0.0, 2.09, 28.1], [-0.0, 6.27, 27.97], [-8.14, 8.33, 29.42], [-2.07, 1.89, 29.78], [-0.22, 4.21, 29.43], [-2.1, 6.42, 29.39], [-2.33, 4.27, 30.85], [-2.09, 8.36, 7.6], [-6.27, 2.29, 8.92], [-4.41, 0.0, 8.6], [-6.27, 6.07, 8.92], [-3.96, 4.18, 8.6], [-4.18, 6.27, 10.28], [-4.18, 2.09, 10.28], [-8.35, 8.36, 11.69], [-6.27, 6.27, 11.78], [-4.19, 0.0, 11.7], [-6.27, 2.09, 11.78], [-2.09, 0.0, 13.22], [-6.27, 0.0, 13.22], [-2.09, 6.27, 14.7], [-4.18, 0.0, 14.7], [-6.27, 6.27, 14.7], [-4.18, 4.18, 14.7], [-4.18, 6.27, 16.17], [-4.18, 2.09, 16.17], [-4.18, 4.18, 17.65], [-6.27, 6.27, 17.65], [-4.18, 0.0, 17.65], [-2.09, 6.27, 17.65], [-2.09, 0.0, 19.13], [-6.27, 0.0, 19.13], [-6.27, 2.09, 20.61], [-4.18, 0.0, 20.61], [-6.27, 6.27, 20.61], [-8.36, 0.0, 20.61], [-4.18, 6.27, 22.08], [-4.18, 2.09, 22.08], [-4.18, 4.18, 23.56], [-6.27, 6.27, 23.56], [-4.18, 0.0, 23.56], [-2.09, 6.27, 23.56], [-2.09, 0.0, 25.04], [-6.27, 0.0, 25.04], [-2.09, 6.26, 26.49], [-4.17, 0.02, 26.47], [-2.09, 2.09, 26.62], [-4.19, 4.16, 26.47], [-4.18, 6.27, 27.88], [-4.18, 2.09, 28.04], [-4.05, 4.19, 29.36], [-6.26, 6.12, 29.39], [-4.31, -0.01, 29.36], [-6.28, 2.29, 29.77], [-6.04, 8.27, 30.85], [-6.7, 2.94, 42.47], [-0.85, 3.77, 40.49], [-6.7, 2.95, 38.41], [-0.87, 3.78, 36.39], [-6.57, 3.02, 34.54], [-0.85, 3.73, 32.69], [-3.36, 4.61, 42.47], [-5.87, 5.45, 40.49], [-3.36, 4.62, 38.41], [-5.86, 5.5, 36.45], [-3.45, 4.72, 34.38], [-5.91, 5.27, 32.23], [-5.03, 7.96, 42.47], [-7.54, 0.43, 40.49], [-5.03, 7.96, 38.41], [-7.52, 0.46, 36.4], [-4.98, 7.84, 34.37], [-7.55, 0.53, 32.66], [-1.69, 1.27, 42.47], [-4.2, 2.1, 40.49], [-1.69, 1.28, 38.41], [-4.19, 2.1, 36.41], [-1.79, 1.18, 34.53], [-4.18, 2.1, 32.27], [-0.02, 6.28, 42.47], [-2.53, 7.12, 40.49], [-0.01, 6.29, 38.41], [-2.53, 7.07, 36.44], [-0.0, 6.32, 34.46], [-2.48, 7.27, 32.23]], "largest_force_eV_per_A": 0.028}, "notes_on_the_results": {"warnings": ["Alone, the slab of NbFeSb has states deep in its gap, as a face that isn't fully reconstructed does. Its bare levels, the dipole and the work may therefore be far from a real surface's, and so may the line-up where the crystals hardly bond."]}, "run_times": ["structure search with the learned potential PET-MAD and D3 (126 atoms): 247 s on 16 vCPUs (AMD EPYC).", "r²SCAN+rVV10 potentials and edges of a bulk crystal in our DFT code (3 atoms): 3 s on 16 vCPUs (AMD EPYC).", "HSE06 band edges of a bulk crystal in our DFT code (3 atoms): 11 s on 16 vCPUs (AMD EPYC).", "r²SCAN+rVV10 relaxation of a slab in our DFT code, 2 runs (96 to 126 atoms): 81 to 1,265 s each on 16 vCPUs (AMD EPYC).", "r²SCAN+rVV10 single point of a slab in our DFT code, 3 runs (30 to 126 atoms): 43 to 523 s each on 16 vCPUs (AMD EPYC, Intel Xeon).", "r²SCAN+rVV10 relaxation of a slab in our DFT code (30 atoms): 53 s on 16 vCPUs (AMD EPYC).", "r²SCAN+rVV10 single point of a slab in our DFT code, 2 runs (30 to 126 atoms): 70 to 4,640 s each on 16 vCPUs (AMD EPYC).", "r²SCAN+rVV10 relaxation of a slab in our DFT code, 3 runs (30 to 126 atoms): 152 to 3,605 s each on 16 vCPUs (AMD EPYC)."]}